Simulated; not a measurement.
{"material": "Fm-3m MgO(100) on P4/nmm PrSF(001)", "family": "junctions of semiconductors and insulators", "design": {"substrate": "PrSF", "film": "MgO", "fit": 1}, "method": "One abrupt interface between two stoichiometric slabs in vacuum, at 0 K, with the film strained to the substrate. Indices are on the axes of each space group's standard setting. Each crystal was relaxed beforehand in r²SCAN+rVV10 in VASP. The learned potential PET-MAD ranked its faces and endings, and with D3 chose the arrangement, and but for magnetic metals and some other magnets set the film's thinning and inner displacements and each slab's far face, which DFT holds as they are. r²SCAN+rVV10 in our DFT code (PAW, 480 eV, dipole correction) relaxed up to 6 Å on each side of the interface, and the same atoms of each slab alone, for up to three pairs of endings. The values are those of the pair with the highest work of separation less the cost of its two cuts, which is the potential's less what the bare slabs gain in DFT. Band edges are those of the unstrained bulk crystals in HSE06, plus any spin–orbit shift from r²SCAN in VASP, lined up by the atoms' potentials in each slab's middle, and followed to the interface along any field there.", "check_against_measurements": {"summary": "The valence offsets were compared with published measurements on 103 pairs, whatever face was measured, and the conduction offsets on 40, many of them derived from measured gaps. They were 0.91 and 0.93 eV off (root mean square). Half of the valence offsets were within 0.38 eV, but 19 missed by over 1 eV, and the worst by 3.9 eV. Sorted afterwards, those with a face that is said to be made neutral by a partly filled plane, or with a warning of a field, did no better than predicting no change, and those with a gap of over 6 eV were about 1.2 eV off. The work and the dipole are unchecked. About a fifth of the library was added after this comparison: most of its magnets, ordered alloys and semimetals, every crystal of over 24 atoms, and those with Pr, Nd or a noble gas.", "properties": {"valence offset": {"bar": "missed, with a mean error in a change of 0.92 eV, against a bar of 0.35 and 1.76 for predicting no change", "least_change_taken_as_resolved": "0.95 eV"}, "conduction offset": {"bar": "missed, with a mean error in a change of 0.70 eV, against a bar of 0.35 and 1.42 for predicting no change", "least_change_taken_as_resolved": "0.95 eV"}}}, "known_limit": "Our DFT code often warns that a k-mesh, which is shifted off Γ, lacks the crystal's symmetry. For 107 bulk crystals with that warning, the HSE06 gaps were within 0.1 eV of VASP's. Its effect on the slabs is untested.", "warnings": ["The 4f electrons of Pr are held in the core, as for a trivalent atom, by pslibrary's PAW files with an added f projector that was set by agreement with VASP.", "In real PrSF, 4f levels can lie inside this gap, which may then be narrower, and neither code has them.", "Nothing tests how far the two crystals would react in time, or whether this interface could be grown. Other faces, endings or oxygen contents can give very different values."], "substrate": {"formula": "PrSF", "space_group": "P4/nmm", "lattice_lengths_A": [3.972, 3.972, 6.928], "face": "(001)", "cells_in_the_ending": 1, "outer_planes_before_relaxing": "S, Pr at 0.8 Å, F₂ at 2.4 Å", "on_the_relaxed_bare_face": "each element's outermost atom lies at a depth of 0.0 Å for S, 0.9 Å for Pr and 2.5 Å for F", "hse06_gap_eV": 2.08, "r2scan_rvv10_gap_without_spin_orbit_coupling_eV": 1.63, "spin_orbit_coupling_included": true, "bare_ionisation_energy_eV": 6.92, "bare_electron_affinity_eV": 4.84}, "film": {"formula": "MgO", "space_group": "Fm-3m", "lattice_lengths_A": [4.185, 4.185, 4.185], "face": "(100)", "cells_in_the_ending": 1, "outer_planes_before_relaxing": "MgO, MgO at 2.1 Å", "on_the_relaxed_bare_face": "each element's outermost atom lies at a depth of 0.0 Å for O and 0.0 Å for Mg", "note": "The lattice lengths are the unstrained crystal's, and the bare levels the strained film's.", "hse06_gap_eV": 6.69, "r2scan_rvv10_gap_without_spin_orbit_coupling_eV": 5.78, "spin_orbit_coupling_included": false, "bare_ionisation_energy_eV": 6.3, "bare_electron_affinity_eV": -0.39}, "fit": "9 cells of MgO(100) on 5 of PrSF(001), with [01-1] along [120], in 78.9 Å² and 252 atoms; the film is strained by +0.1% and +0.1% in the plane and +0.2% along its normal", "values": {"valence_offset_eV": 0.37, "conduction_offset_eV": 4.99, "work_of_separation_J_per_m2": 0.36, "shortest_distance_across_A": 3.06, "interface_dipole_eV": -0.25, "alignment": "staggered (type II), with the lower conduction edge in PrSF and the higher valence edge in MgO"}, "standard_errors": {}, "definitions": {"valence_offset_eV": "The film's valence edge less the substrate's.", "conduction_offset_eV": "The film's conduction edge less the substrate's.", "work_of_separation_J_per_m2": "The energy to part the interface into two relaxed slabs, with the film still strained.", "shortest_distance_across_A": "The shortest distance between an atom of the substrate and one of the film.", "interface_dipole_eV": "How far joining raises the film's levels against the substrate's, from where a common vacuum level puts them."}, "search": ["the learned potential PET-MAD, with D3's dispersion, relaxed 32 placings, and has a work of separation of 0.65 J/m² for this one", "PrSF ends, before relaxing and in one cell of its face, in S, Pr at 0.8 Å, F₂ at 2.4 Å", "MgO ends, before relaxing and in one cell of its face, in MgO, MgO at 2.1 Å", "the potential has no spin, and was given La in place of Pr"], "other_endings": [], "bonding": "shortest distance across 3.06 Å (Mg–S, the film's atom first); contacts within 1.17 times their covalent radii and 0.7 Å of both atoms' shortest: none", "structure": {"cell_A": [[3.972, 7.944, 0.0], [-7.944, 3.972, 0.0], [0.0, 0.0, 51.84]], "symbols": "S Pr F F Pr S S Pr F F Pr S S Pr F F Pr S S Pr F F Pr S S Pr F F Pr S S Pr F F Pr S S Pr F F Pr S S Pr F F Pr S S Pr F F Pr S S Pr F F Pr S S Pr F F Pr S S Pr F F Pr S S Pr F F Pr S S Pr F F Pr S S Pr F F Pr S Mg O Mg O Mg O Mg O Mg O Mg O Mg O Mg O Mg O Mg O Mg O Mg O Mg O Mg O Mg O Mg O Mg O Mg O Mg O Mg O Mg O Mg O Mg O Mg O Mg O Mg O Mg O Mg O Mg O Mg O Mg O Mg O Mg O Mg O Mg O Mg O Mg O Mg O Mg O Mg O Mg O Mg O Mg O Mg O Mg O Mg O Mg O Mg O Mg O Mg O Mg O Mg O Mg O Mg O Mg O Mg O Mg O Mg O Mg O Mg O Mg O Mg O Mg O Mg O Mg O Mg O Mg O Mg O Mg O Mg O Mg O Mg O Mg O Mg O Mg O Mg O Mg O Mg O Mg O Mg O Mg O", "substrate_atoms": 90, "positions_from_the_learned_potential_A": [[-1.98, 3.97, 6.51], [-3.97, 5.95, 7.44], [-3.97, 3.97, 9.08], [-1.98, 5.95, 9.08], [-1.99, 3.97, 10.71], [-3.97, 5.96, 11.58], [-1.99, 3.97, 13.65], [-3.97, 5.96, 14.5], [-3.97, 3.97, 16.08], [-1.99, 5.96, 16.08], [-1.99, 3.97, 17.66], [-3.97, 5.96, 18.5], [-1.99, 3.97, 20.58], [-3.97, 5.96, 21.41], [-3.97, 3.99, 23.1], [-2.0, 5.96, 23.1], [-1.98, 3.96, 24.68], [-4.02, 6.01, 25.67], [-1.98, 7.94, 6.51], [-3.97, 9.92, 7.44], [-3.97, 7.94, 9.08], [-1.98, 9.93, 9.08], [-1.99, 7.94, 10.71], [-3.97, 9.93, 11.58], [-1.99, 7.94, 13.65], [-3.97, 9.93, 14.5], [-3.97, 7.94, 16.08], [-1.99, 9.93, 16.08], [-1.99, 7.94, 17.66], [-3.97, 9.93, 18.5], [-1.99, 7.94, 20.58], [-3.97, 9.93, 21.41], [-3.97, 7.95, 23.09], [-1.97, 9.93, 23.1], [-1.99, 7.94, 24.68], [-3.92, 9.91, 25.68], [-5.95, 3.97, 6.51], [0.01, 1.98, 7.44], [-3.97, 11.91, 9.08], [-5.95, 5.95, 9.08], [-5.96, 3.97, 10.71], [0.0, 1.99, 11.58], [-5.96, 3.97, 13.65], [0.0, 1.99, 14.5], [0.0, 0.0, 16.08], [-5.96, 5.96, 16.08], [-5.96, 3.97, 17.66], [0.0, 1.99, 18.5], [-5.96, 3.97, 20.58], [0.0, 1.99, 21.4], [-3.97, 11.91, 23.09], [-5.97, 5.96, 23.09], [-5.96, 3.98, 24.66], [-0.03, 1.94, 25.68], [-5.95, 7.94, 6.51], [0.01, 5.95, 7.44], [0.01, 3.97, 9.08], [1.99, 5.95, 9.08], [-5.96, 7.94, 10.71], [0.0, 5.96, 11.58], [1.99, 3.97, 13.65], [0.0, 5.96, 14.5], [0.0, 3.97, 16.08], [1.99, 5.96, 16.08], [1.99, 3.97, 17.66], [0.0, 5.96, 18.5], [1.99, 3.97, 20.58], [0.0, 5.96, 21.42], [0.0, 3.96, 23.1], [2.0, 5.96, 23.1], [-5.95, 7.95, 24.67], [0.0, 5.95, 25.63], [1.99, 7.94, 6.51], [0.01, 9.92, 7.44], [0.01, 7.94, 9.08], [-1.98, 1.98, 9.08], [1.99, 7.94, 10.71], [-3.97, 1.99, 11.58], [1.99, 7.94, 13.65], [-3.97, 1.99, 14.5], [0.0, 7.94, 16.08], [-1.99, 1.99, 16.08], [1.99, 7.94, 17.66], [-3.97, 1.99, 18.5], [1.99, 7.94, 20.58], [-3.97, 1.99, 21.41], [0.01, 7.95, 23.1], [-1.98, 1.99, 23.09], [1.99, 7.95, 24.67], [-3.93, 2.04, 25.67], [-1.91, 5.39, 45.32], [0.08, 6.06, 45.33], [0.08, 6.06, 43.23], [-1.91, 5.39, 43.21], [2.06, 6.72, 41.14], [0.08, 6.05, 41.12], [0.08, 6.05, 39.04], [-0.58, 8.04, 39.04], [-1.91, 5.39, 36.94], [0.08, 6.05, 36.94], [0.08, 6.05, 34.84], [0.74, 4.07, 34.84], [-1.91, 5.39, 32.74], [0.08, 6.06, 32.77], [0.08, 6.06, 30.67], [-1.91, 5.4, 30.68], [-1.9, 5.4, 28.57], [0.08, 6.06, 28.66], [-0.58, 8.04, 45.32], [1.4, 8.7, 45.33], [1.4, 8.7, 43.23], [-0.59, 8.04, 43.21], [-0.59, 1.42, 41.14], [1.4, 8.7, 41.12], [1.4, 8.7, 39.04], [-3.23, 2.74, 39.04], [-0.58, 8.04, 36.94], [1.4, 8.7, 36.94], [1.4, 8.7, 34.84], [2.06, 6.72, 34.84], [-0.58, 8.04, 32.73], [1.4, 8.7, 32.77], [1.41, 8.71, 30.62], [-0.59, 8.05, 30.68], [-0.58, 8.04, 28.57], [1.41, 8.68, 28.53], [-3.23, 2.75, 45.32], [-1.25, 3.41, 45.33], [-1.25, 3.41, 43.23], [-3.23, 2.74, 43.21], [0.74, 4.07, 41.14], [-1.25, 3.41, 41.12], [-1.25, 3.41, 39.04], [-1.91, 5.39, 39.04], [-3.23, 2.74, 36.94], [-1.25, 3.41, 36.94], [-1.25, 3.41, 34.84], [-0.58, 1.42, 34.84], [-3.23, 2.74, 32.73], [-1.25, 3.41, 32.77], [-1.26, 3.4, 30.62], [-3.23, 2.73, 30.67], [-3.26, 2.73, 28.47], [-1.26, 3.43, 28.53], [0.74, 4.07, 45.32], [-5.22, 8.7, 45.33], [-5.22, 8.7, 43.23], [0.74, 4.07, 43.21], [-3.23, 9.36, 41.14], [-5.22, 8.7, 41.12], [-5.22, 8.7, 39.04], [2.06, 6.72, 39.04], [0.74, 4.07, 36.94], [-5.22, 8.7, 36.94], [-5.22, 8.7, 34.84], [-4.56, 6.72, 34.84], [0.74, 4.07, 32.74], [-5.22, 8.7, 32.77], [-5.21, 8.69, 30.63], [0.73, 4.06, 30.68], [0.73, 4.07, 28.58], [-5.25, 8.69, 28.54], [2.06, 6.72, 45.32], [-3.89, 11.35, 45.33], [-3.89, 11.35, 43.23], [2.06, 6.72, 43.21], [-5.88, 4.07, 41.14], [-3.9, 11.35, 41.12], [-3.89, 11.35, 39.04], [-0.58, 1.42, 39.04], [2.06, 6.72, 36.94], [-3.89, 11.35, 36.94], [-3.89, 11.35, 34.84], [-3.23, 9.36, 34.84], [2.07, 6.71, 32.74], [-3.89, 11.35, 32.77], [-3.9, 11.36, 30.64], [2.07, 6.71, 30.69], [2.06, 6.71, 28.58], [-3.9, 11.37, 28.58], [-0.58, 1.42, 45.32], [-6.54, 6.06, 45.33], [-6.54, 6.06, 43.23], [-0.59, 1.42, 43.21], [-4.56, 6.72, 41.14], [-6.54, 6.05, 41.12], [-6.54, 6.05, 39.04], [0.74, 4.07, 39.04], [-0.58, 1.42, 36.94], [-6.54, 6.05, 36.94], [-6.54, 6.05, 34.84], [-5.88, 4.07, 34.84], [-0.58, 1.42, 32.73], [-6.54, 6.06, 32.77], [-6.54, 6.06, 30.64], [-0.59, 1.43, 30.67], [-0.56, 1.43, 28.45], [-6.52, 6.06, 28.58], [-4.56, 6.72, 45.32], [-2.57, 7.38, 45.33], [-2.57, 7.38, 43.23], [-4.56, 6.72, 43.21], [-0.59, 8.04, 41.14], [-2.57, 7.38, 41.12], [-2.57, 7.38, 39.04], [-3.23, 9.36, 39.04], [-4.56, 6.72, 36.94], [-2.57, 7.38, 36.94], [-2.57, 7.38, 34.84], [-1.91, 5.39, 34.84], [-4.55, 6.72, 32.73], [-2.57, 7.38, 32.77], [-2.58, 7.39, 30.62], [-4.55, 6.72, 30.67], [-4.54, 6.69, 28.45], [-2.55, 7.39, 28.52], [-3.23, 9.37, 45.32], [-1.25, 10.03, 45.33], [-1.25, 10.03, 43.23], [-3.23, 9.36, 43.21], [-3.23, 2.74, 41.14], [-1.25, 10.03, 41.12], [-1.25, 10.03, 39.04], [-5.88, 4.07, 39.04], [-3.23, 9.36, 36.94], [-1.25, 10.03, 36.94], [-1.25, 10.03, 34.84], [-0.58, 8.04, 34.84], [-3.23, 9.36, 32.73], [-1.25, 10.03, 32.77], [-1.25, 10.02, 30.64], [-3.24, 9.36, 30.67], [-3.25, 9.39, 28.46], [-1.28, 10.03, 28.59], [-5.88, 4.07, 45.32], [-3.89, 4.73, 45.33], [-3.89, 4.73, 43.23], [-5.88, 4.07, 43.21], [-1.91, 5.39, 41.14], [-3.9, 4.73, 41.12], [-3.89, 4.73, 39.04], [-4.56, 6.72, 39.04], [-5.88, 4.07, 36.94], [-3.89, 4.73, 36.94], [-3.89, 4.73, 34.84], [-3.23, 2.74, 34.84], [-5.88, 4.07, 32.74], [-3.89, 4.73, 32.77], [-3.89, 4.73, 30.64], [-5.88, 4.07, 30.7], [-5.88, 4.07, 28.63], [-3.89, 4.7, 28.59]], "relaxed_positions_A": [[-1.98, 3.97, 6.51], [-3.97, 5.95, 7.44], [-3.97, 3.97, 9.08], [-1.98, 5.95, 9.08], [-1.99, 3.97, 10.71], [-3.97, 5.96, 11.58], [-1.99, 3.97, 13.65], [-3.97, 5.96, 14.5], [-3.97, 3.97, 16.08], [-1.99, 5.96, 16.08], [-1.99, 3.97, 17.66], [-3.97, 5.96, 18.5], [-1.99, 3.97, 20.58], [-3.97, 5.96, 21.43], [-3.97, 3.98, 23.01], [-2.0, 5.96, 23.02], [-1.98, 3.96, 24.61], [-4.0, 5.98, 25.51], [-1.98, 7.94, 6.51], [-3.97, 9.92, 7.44], [-3.97, 7.94, 9.08], [-1.98, 9.93, 9.08], [-1.99, 7.94, 10.71], [-3.97, 9.93, 11.58], [-1.99, 7.94, 13.65], [-3.97, 9.93, 14.5], [-3.97, 7.94, 16.08], [-1.99, 9.93, 16.08], [-1.99, 7.94, 17.66], [-3.97, 9.93, 18.5], [-1.99, 7.94, 20.58], [-3.97, 9.93, 21.43], [-3.97, 7.95, 23.0], [-1.98, 9.92, 23.01], [-2.0, 7.93, 24.62], [-3.94, 9.92, 25.51], [-5.95, 3.97, 6.51], [0.01, 1.98, 7.44], [-3.97, 11.91, 9.08], [-5.95, 5.95, 9.08], [-5.96, 3.97, 10.71], [0.0, 1.99, 11.58], [-5.96, 3.97, 13.65], [0.0, 1.99, 14.5], [0.0, 0.0, 16.08], [-5.96, 5.96, 16.08], [-5.96, 3.97, 17.66], [0.0, 1.99, 18.5], [-5.96, 3.97, 20.58], [-0.0, 1.99, 21.42], [-3.98, 11.91, 23.0], [-5.97, 5.96, 23.01], [-5.96, 3.97, 24.55], [-0.01, 1.95, 25.51], [-5.95, 7.94, 6.51], [0.01, 5.95, 7.44], [0.01, 3.97, 9.08], [1.99, 5.95, 9.08], [-5.96, 7.94, 10.71], [0.0, 5.96, 11.58], [1.99, 3.97, 13.65], [0.0, 5.96, 14.5], [0.0, 3.97, 16.08], [1.99, 5.96, 16.08], [1.99, 3.97, 17.66], [0.0, 5.96, 18.5], [1.99, 3.97, 20.58], [-0.0, 5.96, 21.44], [0.0, 3.96, 23.02], [2.0, 5.96, 23.02], [-5.94, 7.95, 24.61], [0.0, 5.95, 25.48], [1.99, 7.94, 6.51], [0.01, 9.92, 7.44], [0.01, 7.94, 9.08], [-1.98, 1.98, 9.08], [1.99, 7.94, 10.71], [-3.97, 1.99, 11.58], [1.99, 7.94, 13.65], [-3.97, 1.99, 14.5], [0.0, 7.94, 16.08], [-1.99, 1.99, 16.08], [1.99, 7.94, 17.66], [-3.97, 1.99, 18.5], [1.99, 7.94, 20.58], [-3.97, 1.98, 21.43], [-0.0, 7.95, 23.02], [-1.98, 1.99, 23.0], [1.98, 7.96, 24.61], [-3.95, 2.02, 25.5], [-1.91, 5.39, 45.31], [0.08, 6.06, 45.33], [0.08, 6.06, 43.23], [-1.91, 5.39, 43.21], [2.06, 6.72, 41.13], [0.08, 6.06, 41.11], [0.08, 6.06, 39.03], [-0.59, 8.04, 39.03], [-1.91, 5.39, 36.94], [0.08, 6.06, 36.94], [0.08, 6.06, 34.84], [0.74, 4.07, 34.84], [-1.91, 5.39, 32.74], [0.08, 6.06, 32.74], [0.08, 6.06, 30.65], [-1.91, 5.4, 30.64], [-1.9, 5.4, 28.56], [0.08, 6.06, 28.6], [-0.59, 8.04, 45.31], [1.4, 8.7, 45.33], [1.4, 8.7, 43.23], [-0.59, 8.04, 43.21], [-0.59, 1.42, 41.13], [1.4, 8.7, 41.11], [1.4, 8.7, 39.03], [-3.23, 2.75, 39.03], [-0.59, 8.04, 36.94], [1.4, 8.7, 36.94], [1.4, 8.7, 34.84], [2.06, 6.72, 34.84], [-0.58, 8.04, 32.74], [1.4, 8.7, 32.74], [1.41, 8.71, 30.63], [-0.58, 8.05, 30.64], [-0.57, 8.04, 28.56], [1.41, 8.68, 28.46], [-3.23, 2.75, 45.31], [-1.25, 3.41, 45.33], [-1.25, 3.41, 43.23], [-3.24, 2.75, 43.21], [0.74, 4.07, 41.13], [-1.25, 3.41, 41.11], [-1.25, 3.41, 39.03], [-1.91, 5.39, 39.03], [-3.23, 2.75, 36.94], [-1.25, 3.41, 36.94], [-1.25, 3.41, 34.84], [-0.59, 1.42, 34.84], [-3.23, 2.74, 32.74], [-1.25, 3.41, 32.74], [-1.26, 3.4, 30.63], [-3.23, 2.73, 30.63], [-3.26, 2.73, 28.5], [-1.26, 3.43, 28.45], [0.74, 4.07, 45.31], [-5.22, 8.7, 45.33], [-5.22, 8.7, 43.23], [0.74, 4.07, 43.21], [-3.23, 9.37, 41.13], [-5.22, 8.7, 41.11], [-5.22, 8.7, 39.03], [2.06, 6.72, 39.03], [0.74, 4.07, 36.94], [-5.22, 8.7, 36.94], [-5.22, 8.7, 34.84], [-4.56, 6.72, 34.84], [0.74, 4.07, 32.74], [-5.22, 8.7, 32.74], [-5.22, 8.69, 30.63], [0.73, 4.06, 30.64], [0.73, 4.08, 28.57], [-5.24, 8.69, 28.47], [2.06, 6.72, 45.31], [-3.9, 11.35, 45.33], [-3.9, 11.35, 43.23], [2.06, 6.72, 43.21], [-5.88, 4.07, 41.13], [-3.9, 11.35, 41.11], [-3.9, 11.35, 39.03], [-0.59, 1.42, 39.03], [2.06, 6.72, 36.94], [-3.9, 11.35, 36.94], [-3.9, 11.35, 34.84], [-3.23, 9.36, 34.84], [2.07, 6.72, 32.74], [-3.9, 11.35, 32.74], [-3.9, 11.36, 30.63], [2.07, 6.72, 30.64], [2.06, 6.7, 28.57], [-3.89, 11.37, 28.53], [-0.59, 1.42, 45.31], [-6.54, 6.06, 45.33], [-6.54, 6.06, 43.23], [-0.59, 1.42, 43.21], [-4.56, 6.72, 41.13], [-6.54, 6.06, 41.11], [-6.54, 6.06, 39.03], [0.74, 4.07, 39.03], [-0.59, 1.42, 36.94], [-6.54, 6.06, 36.94], [-6.54, 6.06, 34.84], [-5.88, 4.07, 34.84], [-0.59, 1.42, 32.73], [-6.54, 6.06, 32.74], [-6.54, 6.06, 30.63], [-0.59, 1.43, 30.62], [-0.56, 1.43, 28.48], [-6.53, 6.06, 28.53], [-4.56, 6.72, 45.31], [-2.57, 7.38, 45.33], [-2.57, 7.38, 43.23], [-4.56, 6.72, 43.21], [-0.59, 8.04, 41.13], [-2.57, 7.38, 41.11], [-2.57, 7.38, 39.03], [-3.23, 9.36, 39.03], [-4.56, 6.72, 36.94], [-2.57, 7.38, 36.94], [-2.57, 7.38, 34.84], [-1.91, 5.39, 34.84], [-4.56, 6.72, 32.73], [-2.57, 7.38, 32.74], [-2.58, 7.39, 30.63], [-4.55, 6.72, 30.62], [-4.55, 6.69, 28.49], [-2.55, 7.39, 28.44], [-3.23, 9.37, 45.31], [-1.25, 10.03, 45.33], [-1.25, 10.03, 43.23], [-3.24, 9.37, 43.21], [-3.23, 2.75, 41.13], [-1.25, 10.03, 41.11], [-1.25, 10.03, 39.03], [-5.88, 4.07, 39.03], [-3.23, 9.36, 36.94], [-1.25, 10.03, 36.94], [-1.25, 10.03, 34.84], [-0.59, 8.04, 34.84], [-3.24, 9.36, 32.73], [-1.25, 10.03, 32.74], [-1.25, 10.02, 30.63], [-3.24, 9.36, 30.62], [-3.24, 9.39, 28.49], [-1.26, 10.03, 28.54], [-5.88, 4.07, 45.31], [-3.9, 4.73, 45.33], [-3.9, 4.73, 43.23], [-5.88, 4.07, 43.21], [-1.91, 5.39, 41.13], [-3.9, 4.73, 41.11], [-3.9, 4.73, 39.03], [-4.56, 6.72, 39.03], [-5.88, 4.07, 36.94], [-3.9, 4.73, 36.94], [-3.9, 4.73, 34.84], [-3.23, 2.75, 34.84], [-5.88, 4.07, 32.74], [-3.89, 4.73, 32.74], [-3.89, 4.73, 30.63], [-5.88, 4.07, 30.66], [-5.88, 4.07, 28.62], [-3.89, 4.71, 28.54]], "largest_force_eV_per_A": 0.021}, "run_times": ["structure search with the learned potential PET-MAD and D3 (252 atoms): 264 s on 16 vCPUs (AMD EPYC).", "r²SCAN+rVV10 potentials and edges of a bulk crystal in our DFT code, 2 runs (2 to 6 atoms): 6 s each on 16 vCPUs (Intel Xeon).", "HSE06 band edges of a bulk crystal in our DFT code (6 atoms): 21 s on 16 vCPUs (Intel Xeon).", "HSE06 band edges of a bulk crystal in our DFT code (2 atoms): 4 s on 16 vCPUs (AMD EPYC).", "r²SCAN+rVV10 relaxation of a slab in our DFT code, 3 runs (90 to 252 atoms): 77 to 692 s each on 16 vCPUs (AMD EPYC).", "r²SCAN+rVV10 single point of a slab in our DFT code (252 atoms): 274 s on 60 vCPUs (Intel Xeon).", "r²SCAN+rVV10 single point of a slab in our DFT code, 2 runs (90 to 162 atoms): 44 to 107 s each on 16 vCPUs (AMD EPYC, Intel Xeon)."]}